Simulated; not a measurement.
{"reaction": "Sn(CH3)3Cl + HCl → Sn(CH3)2Cl2 + CH4", "what": "Protolysis in the gas: the Cl of HCl takes the place of CH3 on Sn, and that leaves with its H.", "about": "One reaction of two uncharged molecules in the gas. The first is a precursor for atomic layer or chemical vapour deposition, a fragment of one or the product of its earlier exchanges, and the other a co-reactant, etchant, by-product or radical that it may meet. Such reactions run where doses overlap, and are only analogues of those on a surface. The reaction was listed by rule, so the same pair may react faster in another way, and its molecules may never have been made. Each is taken as a monomer, though some, such as BH3 and many of Al's, dimerise. Formulas show which atoms are joined, and no multiple bonds.", "method": {"program": "PySCF 2.15.1, in Gaussian basis sets with density fitting. Elements beyond Kr have scalar-relativistic core potentials, and lighter ones no relativity.", "search": "The learned potential OrbMol-v2 searched each molecule's shapes, conformers and spins. It sought the path from random guesses with the bonds half made, and by drawing the free molecules together, and followed each saddle down on both sides. Isomers of one complex are taken to interconvert freely.", "structures": "The lowest few forms of each molecule and the lowest path's saddles were relaxed in ωB97X-D3(BJ), in def2-TZVP with def2-SVP on C and H. So were that path's intermediates, and the reactants' complex and the deepest one where the potential binds them by over 34 kJ/mol, in one whole spin. That functional also gave the harmonic vibrations (by finite differences), the dipoles, the Mayer bond orders and the Hirshfeld charges, whose free atoms are spherical, spin-restricted Hartree–Fock ones.", "energies": "Single points on those structures in def2-TZVPD, with no counterpoise correction. ωB97M-V is the main method, and each molecule has the spin that is lowest in it. Open shells are unrestricted, and so is a singlet saddle, pair's complex or molecule with a partly filled d shell, where ωB97X-D3(BJ) finds that lower. Those states were tested for stability only in that functional, from which the others start. The d⁰ molecules of Cr, Ru and Os were tested too, unless a doubt says otherwise, but are taken as open shells only where all four functionals prefer that by 8 kJ/mol or more, since exact exchange favours it. Other singlet molecules are restricted and untested. r²SCAN has no exact exchange, and usually puts barriers too low. Spin–orbit coupling is left out, but for the levels of free O, OH and halogen atoms, which are from separate first-order PBE0 runs in our DFT code.", "CCSD(T)": "On restricted Hartree–Fock orbitals with a frozen core, in def2-TZVPP, plus MP2's change on going to def2-QZVPP. It isn't extrapolated to a complete basis. Transition metals' outer s and p shells, and the d shells of Ga to Br and In to I, are correlated in these valence bases with no counterpoise correction, which overbinds their saddles and complexes (by up to 26 kJ/mol, or 39%, in a few tests in MP2).", "thermal_terms": "Ideal gases at 1 bar, of rigid rotors with unscaled harmonic vibrations, each in one conformer. The entropy of modes under about 100 cm⁻¹ is damped by Grimme's formula. All the methods share these terms.", "rates": "Transition-state theory from the free reactants over each saddle, with Eckart's tunnelling. That is in series with their meeting, as hard spheres 5 Å across, and with the products' parting, by detailed balance with such a meeting (or for a single product, with its falling apart at kT/h). They're forward rates, in the limit of high pressure, with any complex in a steady state. An error of 10 kJ/mol changes one eightfold at 300 °C. The shared entropies' error can be tenfold too, and isn't in the spread."}, "known_errors": ["Against measurements on small molecules, ωB97M-V missed three of our five marks. Its reaction enthalpies are off by 7 kJ/mol on average (8%) in 27 cases with no transition metal, which passed, and by 20 (24%) in 14 with one, which missed. Its 16 rates of abstraction are off threefold on average, which passed. Its 12 other rates are off twentyfold, and their changes between like cases by 106%, which missed. The worst are its only two of transition metals: Ti(NMe2)4 with NH3 is ten million times too slow, for no known reason, and Fe(CO)4 with H2, which changes spin, 20,000 times too fast. Its 20 activation energies are off by 7 kJ/mol (42%), which missed. In that order CCSD(T), which lacks that Ti case, is off by 6%, 16%, elevenfold, eightfold and 21%. Four more cases have no calculated rate. Nearly all the rates are of silanes and germanes, and none is of Mo, W, Ru, Rh or Ir, nor of an exchange between centres, a silylation, an addition to an oxo or a transfer of O.", "In 47 random cases with a rate, most of them small, a separate search from other random starts gave one over ten times higher in 1 (2%), by 300,000 times, and over ten times lower in 2.", "DFT refines only the potential's lowest saddle for a stage, unless that fails. "], "molecules": {"Sn(CH3)3Cl": {"spin": "singlet", "reacting_bonds": ["Sn–C 2.12 Å, order 1.05"], "charges_e": ["Sn +0.54"], "dipole_D": 3.43, "symmetry_number": 3}, "HCl": {"spin": "singlet", "reacting_bonds": ["H–Cl 1.28 Å, order 0.99"], "dipole_D": 1.26, "symmetry_number": 1}, "Sn(CH3)2Cl2": {"spin": "singlet", "reacting_bonds": ["Sn–Cl 2.32 Å, order 0.96"], "charges_e": ["Sn +0.55"], "dipole_D": 3.88, "symmetry_number": 2}, "CH4": {"spin": "singlet", "reacting_bonds": ["H–C 1.10 Å, order 1.00"], "dipole_D": 0.0, "symmetry_number": 12}}, "reaction_enthalpy_at_298_K_kJ_mol": {"ωB97M-V": -111.7, "PW6B95-D3(BJ)": -118.0, "PBE0-D3(BJ)": -113.1, "r²SCAN-D4": -118.8, "CCSD(T)": -107.8, "range": "11.0 kJ/mol, 10% of their mean size", "signs": "agree"}, "of_which_zero_point_kJ_mol": 8.7, "reaction_entropy_at_298_K_J_mol_K": -6.4, "ωB97M-V_reaction_free_energy_at_1_bar_kJ_mol": {"100 °C": -109.4, "200 °C": -108.7, "300 °C": -107.8, "400 °C": -106.8}, "paths": [{"whole_spin": "singlet", "tries": 128, "path": "The lowest found. A lower one may exist.", "stages": [{"saddle_between": "the reactants' complex and the products' complex, by descents on the potential, whose saddle is like this one", "imaginary_mode_cm-1": "1125i", "enthalpy_over_the_free_reactants_at_298_K_kJ_mol": {"ωB97M-V": 82.5, "PW6B95-D3(BJ)": 77.3, "PBE0-D3(BJ)": 66.6, "r²SCAN-D4": 58.3, "CCSD(T)": 88.2, "range": "29.9 kJ/mol, 40% of their mean size", "signs": "agree"}, "of_which_zero_point_kJ_mol": 1.7, "entropy_at_298_K_J_mol_K": -145.1, "parting": ["Sn–C 2.29 Å, order 0.68", "H–Cl 1.60 Å, order 0.46"], "forming": ["Sn–Cl 2.84 Å, order 0.37", "H–C 1.39 Å, order 0.39"], "charge_on_the_first_reactants_atoms_e": 0.2, "structure_Å": "Sn 0.00 0.00 0.00; C -2.29 -0.13 -0.14; H -3.18 -0.12 0.51; H -2.41 0.71 -0.84; H -2.32 -1.09 -0.68; C 0.82 -1.82 0.66; H 1.37 -1.65 1.59; H 1.49 -2.22 -0.12; H 0.00 -2.52 0.85; C 0.63 1.98 0.33; H 1.17 2.04 1.28; H 1.26 2.30 -0.51; H -0.26 2.62 0.40; Cl 0.15 -0.20 -2.36; Cl -1.13 0.17 2.60; H -1.78 0.01 1.15"}]}], "rates": {"°C": [100, 200, 300, 400], "log10_rate_constant_cm3_per_molecule_and_s": {"ωB97M-V": [-25.1, -22.7, -21.0, -19.8], "PW6B95-D3(BJ)": [-24.4, -22.1, -20.6, -19.4], "PBE0-D3(BJ)": [-22.9, -20.9, -19.6, -18.6], "r²SCAN-D4": [-21.8, -20.0, -18.8, -17.9], "CCSD(T)": [-25.9, -23.3, -21.5, -20.3], "range": [4.1, 3.3, 2.7, 2.4]}, "ωB97M-V_log10_chance_per_collision": [-15.7, -13.3, -11.7, -10.6], "ωB97M-V_limited_at_300_°C_by": "a saddle", "ωB97M-V_tunnelling_factor_at_the_highest_saddle": [2.5, 1.7, 1.4, 1.3]}, "run_times": ["search over shapes, conformers and spins, with the learned potential OrbMol-v2, 4 runs (2 to 14 atoms): 9 to 28 s each on 4 vCPUs (AMD EPYC, Intel Xeon).", "ωB97X-D3(BJ) relaxations and vibrations, and single points in four functionals, in PySCF, 2 runs (11 to 14 atoms): 223 to 304 s each on 8 vCPUs (AMD EPYC, Intel Xeon).", "ωB97X-D3(BJ) relaxations and vibrations, and single points in four functionals, in PySCF, 2 runs (2 to 5 atoms): 8 to 15 s each on 4 vCPUs (AMD EPYC).", "search for a reaction's path, with the learned potential OrbMol-v2, 2 runs (16 atoms): 358 to 455 s each on 16 vCPUs (AMD EPYC).", "ωB97X-D3(BJ) saddle search and vibrations, and single points in four functionals, in PySCF (16 atoms): 1,066 s on 8 vCPUs (AMD EPYC).", "CCSD(T) in a triple-zeta basis, and MP2 in that and a quadruple-zeta one, in PySCF, 3 runs (11 to 16 atoms): 657 to 2,979 s each on 16 vCPUs (AMD EPYC, Intel Xeon).", "CCSD(T) in a triple-zeta basis, and MP2 in that and a quadruple-zeta one, in PySCF, 2 runs (2 to 5 atoms): 4 to 7 s each on 4 vCPUs (AMD EPYC)."]}